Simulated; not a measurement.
{"series": "Local modes of an interstitial H paired with another defect, in zinc-blende ZnSe", "what_changes": "the partner, with the pair's charge", "about": "These values are gathered from the members' own records, and the series may have further members that aren't given here. A pair of members is compared in the methods that have both. The methods disagree on it if two put it in opposite orders, each by more than any stated margin, and it's otherwise too close to tell if one is within that margin. Signs are counted likewise. A percentage is null where the mean size is within the margin. Agreement between methods doesn't show that they're right.", "quantities": [{"quantity": "the harmonic wavenumber of the highest local vibrational mode of the defect's light atoms and their neighbours, in cm⁻¹", "methods_and_checks": ["Plane-wave PAW DFT in VASP, by finite displacements, in cells of 64 to 224 sites. Each method relaxes the defect itself, on one fixed lattice. A mode counts as local only outside the host's phonon bands, so a defect with none may still vibrate faster than one whose mode lies in a gap between them. Another method's value is for the mode that is highest in r²SCAN, though it may not be that method's own highest. It's r²SCAN's value times their ratio, which may be from a smaller cell or fewer k-points. A small v is a vacancy. For modes of H, r²SCAN passed a check against 43 measured lines, mostly stretches, in Si, Ge, III–V and II–VI compounds and oxides. Taking the anharmonic fundamental where one is given, it was 3.3% off on average and 12% at worst, and its changes between defects in one host were 15% off, with the right sign in all 61 that were over 3%. Ten of those stretches have only a harmonic value, which was 5% too high on average. With the same anharmonic shifts, HSE06 was about 4% off (mostly too high), PBEsol 6% (mostly too low) and RPBE 3%."], "members": [{"member": "v_Se–H_i(+1)", "note": "In r²SCAN it lies 363% above the host's phonon bands. The light atom with the largest share is H (100%), which is nearest to Zn at 1.78 Å and Zn at 1.78 Å.", "r²SCAN": 1150.0, "HSE06": 1169.0, "PBEsol": 1152.0, "RPBE": 1180.0}, {"member": "v_Se–H_i(-1)", "note": "In r²SCAN it lies 463% above the host's phonon bands. The light atom with the largest share is H (100%), which is nearest to Zn at 1.72 Å and Zn at 1.72 Å.", "r²SCAN": 1398.0, "HSE06": 1413.0, "PBEsol": 1354.0, "RPBE": 1489.0}, {"member": "v_Zn–H_i(-1)", "note": "In r²SCAN it lies 812% above the host's phonon bands. The light atom with the largest share is H (99%), which is nearest to Se at 1.48 Å.", "r²SCAN": 2265.0, "HSE06": 2287.0, "PBEsol": 2096.0, "RPBE": 2175.0}, {"member": "H_i–H_i(0)", "note": "In r²SCAN it lies 1609% above the host's phonon bands. The light atom with the largest share is H (50%), which is nearest to H at 0.74 Å.", "r²SCAN": 4244.0, "HSE06": 4235.0, "PBEsol": 3917.0, "RPBE": 4152.0}, {"member": "Li_Zn–H_i(0)", "note": "In r²SCAN it lies 862% above the host's phonon bands. The light atom with the largest share is H (99%), which is nearest to Se at 1.47 Å.", "r²SCAN": 2390.0, "HSE06": 2427.0, "PBEsol": 2222.0, "RPBE": 2259.0}, {"member": "N_Se–H_i(0)", "note": "In r²SCAN it lies 1249% above the host's phonon bands. The light atom with the largest share is H (94%), which is nearest to N at 1.03 Å.", "r²SCAN": 3352.0, "HSE06": 3427.0, "PBEsol": 3255.0, "RPBE": 3308.0}, {"member": "Al_Zn–H_i(0)", "note": "In r²SCAN it lies 590% above the host's phonon bands. The light atom with the largest share is H (97%), which is nearest to Al at 1.62 Å.", "r²SCAN": 1714.0, "HSE06": 1701.0, "PBEsol": 1608.0, "RPBE": 1672.0}, {"member": "Cl_Se–H_i(0)", "note": "In r²SCAN it lies 553% above the host's phonon bands. The light atom with the largest share is H (99%), which is nearest to Zn at 1.69 Å and Zn at 1.69 Å.", "r²SCAN": 1622.0, "HSE06": 1623.0, "PBEsol": 1558.0, "RPBE": 1608.0}, {"member": "In_Zn–H_i(0)", "note": "In r²SCAN it lies 511% above the host's phonon bands. The light atom with the largest share is H (99%), which is nearest to In at 1.81 Å.", "r²SCAN": 1517.0, "HSE06": 1513.0, "PBEsol": 1422.0, "RPBE": 1461.0}], "agreement": {"margin": 10.0, "all methods": {"on_each_member's_sign": {"agree": 9, "disagree": 0}, "on_each_pair's_order": {"agree": 35, "disagree": 1}}, "HSE06 against r²SCAN": {"on_each_member's_sign": {"agree": 9, "disagree": 0}, "on_each_pair's_order": {"agree": 36, "disagree": 0}, "mean_difference": 15.9, "mean_absolute_difference_as_percent_of_the_mean_size": 1.0, "mean_absolute_difference_in_changes_between_members_as_percent_of_their_mean_size": 2.7}, "PBEsol against r²SCAN": {"on_each_member's_sign": {"agree": 9, "disagree": 0}, "on_each_pair's_order": {"agree": 36, "disagree": 0}, "mean_difference": -119.0, "mean_absolute_difference_as_percent_of_the_mean_size": 5.5, "mean_absolute_difference_in_changes_between_members_as_percent_of_their_mean_size": 9.3}, "RPBE against r²SCAN": {"on_each_member's_sign": {"agree": 9, "disagree": 0}, "on_each_pair's_order": {"agree": 35, "disagree": 1}, "mean_difference": -38.7, "mean_absolute_difference_as_percent_of_the_mean_size": 3.0, "mean_absolute_difference_in_changes_between_members_as_percent_of_their_mean_size": 6.9}}}]}